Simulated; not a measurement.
{"title": "W dissolved in tetragonal Mo₂N", "series": ["Guests in tetragonal Mo₂N, between the sites", "Guests in tetragonal Mo₂N, on the Mo site", "W in conducting nitrides, between the sites", "W in conducting nitrides, on a metal's site"], "method": "Plane-wave PAW DFT in our DFT code, in a neutral periodic cell of the ideal crystal, of fixed size, at 0 K, with no zero-point energy or spin–orbit coupling. The learned potential PET-OMat-S 1.0 proposed starting structures, and gives none of the values. r²SCAN relaxed them with quicker settings: a 2×2×2 k-mesh, a smearing of 0.2 eV, coarser grids, larger cores for a host's late metals, and plane waves that fade out around 390 eV. r²SCAN's energies are single points at those structures, on a 6×6×6 mesh (interpolated from a coarser one) with that cutoff at 510 eV and a search for lower electronic and magnetic states, and are extrapolated from a smearing of 0.1 eV to none. PBEsol, RPBE and optB86b-vdW gave single points on the coarse mesh, with spin only where r²SCAN has moments and with those structures stretched to each one's own lattice, and take r²SCAN's correction for the mesh.", "definitions": "A solution energy is that of putting one guest atom in the crystal, and is positive where that costs energy. The guest comes from body-centred cubic W. A removed host atom joins its own pure element (body-centred cubic Mo; N₂ gas), so energies for different sites aren't for one equilibrium. A relaxation volume is by how much the defect would swell the crystal at a fixed shape (which the bulk modulus also assumes), from the cell's pressure. The strain energy is roughly what that swelling would take off the solution energy, and hasn't been taken off.", "known_errors": "These solution energies haven't been checked against measurements. In tests, a final mesh 1.6 times as dense moved 9 solution energies by 0.03 eV on average (0.9% of their size, and 0.06 eV at most). Cells of twice the size moved 15 solution energies by 0.05 eV on average (1.4% of their size, and 0.19 eV at most). VASP in our DFT code's place moved 9 solution energies by 0.01 eV on average (0.3% of their size, and 0.03 eV at most).", "doubts": ["Some of these results are doubtful; see the notes after them."], "host": {"name": "tetragonal Mo₂N", "structure": "β-Mo₂N type, which is rock salt with ordered vacancies on half the nitrogen sites", "space_group": "I4_1/amd (141)", "r²SCAN lattice constants, Å": [4.254, 4.254, 7.929], "r²SCAN bulk modulus, GPa": 318, "supercell": "96 sites, at least 11.63 Å from their images", "formation energy, eV per atom": {"r²SCAN": -0.32, "PBEsol": -0.41, "RPBE": -0.14, "optB86b-vdW": -0.39}, "r²SCAN mean Bader charges, e": {"Mo": 0.79, "N": -1.57}}, "sites": {"on the Mo site": {"solution energy, eV": {"against pure Mo": {"r²SCAN": -0.14, "PBEsol": -0.05, "RPBE": -0.15, "optB86b-vdW": -0.11}}, "agreement": "r²SCAN, PBEsol, RPBE and optB86b-vdW put it from -0.15 to -0.05 eV, a spread of 71% of r²SCAN's value.", "in r²SCAN": {"guest's nearest atoms' distances, Å": {"N": [2.08, 2.12, 2.15], "Mo": [2.67, 2.7]}, "guest's Bader charge, e": 0.85, "guest's Bader volume, Å³": 13.8, "guest's moment, μB": 0.0, "relaxation volume, Å³": 1.5, "those distances in the perfect crystal, Å": {"N": [2.09, 2.13, 2.13]}, "guest's distance from the site, Å": 0.03, "largest move of a host atom, Å": 0.12, "strain energy of the fixed cell, eV": 0.0, "atoms around the guest (x y z from it, Å)": "N 0.04 -0.02 2.08; N 0.01 2.12 0.12; N 0.01 -2.14 0.20; Mo 2.07 0.00 -1.68; Mo -2.05 -0.02 -1.76; Mo 0.06 -2.12 -1.90; Mo 0.02 2.07 -1.98; Mo 2.15 0.06 1.89; Mo -2.11 -0.05 1.97; Mo -2.09 -2.09 0.22; Mo -2.14 2.10 0.12; Mo 2.13 -2.15 0.13; Mo 2.15 2.15 0.21; Mo 0.08 2.13 2.22; Mo -0.04 -2.14 2.29"}}, "added, as an interstitial": {"solution energy, eV": {"r²SCAN": 6.97, "PBEsol": 6.98, "RPBE": 6.5, "optB86b-vdW": 6.72}, "agreement": "r²SCAN, PBEsol, RPBE and optB86b-vdW put it from 6.50 to 6.98 eV, a spread of 7% of r²SCAN's value.", "in r²SCAN": {"form": "The guest is on a site of Mo, 0.09 Å from its centre. An atom of Mo (2.9 Å from the guest) lies off the sites, 2.19 Å from an atom of N.", "guest's nearest atoms' distances, Å": {"N": [2.09, 2.11, 2.15], "Mo": [2.61]}, "guest's Bader charge, e": 0.87, "guest's Bader volume, Å³": 13.7, "guest's moment, μB": 0.0, "relaxation volume, Å³": 21.5, "atoms around the guest (x y z from it, Å)": "N -0.02 -0.06 2.08; N -2.10 -0.12 0.22; N 2.15 -0.10 0.15; Mo 0.00 2.04 -1.63; Mo 0.06 2.05 1.88; Mo -0.19 -1.73 -2.21; Mo 0.50 -2.80 -0.29; Mo -2.18 0.01 -1.89; Mo 2.12 -0.05 -1.96; Mo -2.14 2.02 0.16; Mo 2.14 2.04 0.21; Mo -0.05 -2.18 2.15; Mo 2.11 -0.04 2.27; Mo -2.14 -0.15 2.30; Mo -2.19 -2.25 0.23; Mo 2.55 -2.10 0.52; N 2.00 -2.20 -1.77; N 2.10 2.06 -1.87", "strain energy of the fixed cell, eV": 0.4}}}, "notes_on_the_results": {"doubts": ["With the quicker settings the perfect supercell distorts by itself, and gains 0.18 eV. Its defects may distort it differently, so their energies are uncertain by about that much.", "In r²SCAN this ideal crystal would gain by forming vacancies at any chemical potentials, so a real one probably differs from it, and nothing is given for an equilibrium.", "In r²SCAN the guest and a vacancy on the Mo sites still repel by 0.37 eV when 4.98 Å apart. If that comes from the cell's size, that site's solution, binding and activation energies are off by up to as much."]}, "run_times": ["r²SCAN relaxation of the perfect supercell, in our DFT code (96 atoms): 57 s on 16 vCPUs (AMD EPYC).", "r²SCAN single points at the full cutoff, on the fine mesh with a search for lower electronic states, and on the coarse mesh, in our DFT code, 10 runs (96 to 97 atoms): 766 to 1,353 s each on 16 vCPUs (AMD EPYC).", "single points in PBEsol, RPBE, optB86b-vdW, in our DFT code, 3 runs (96 to 97 atoms): 130 to 1,682 s each on 8 vCPUs (AMD EPYC).", "relaxations of a reference crystal or molecule in each functional, in our DFT code, 8 runs (1 to 6 atoms): 6 to 93 s each on 8 vCPUs (AMD EPYC).", "a search for single sites' forms with the learned potential PET-OMat-S 1.0, which only proposes structures (96 atoms): 76 s on 4 vCPUs (AMD EPYC).", "r²SCAN relaxations of one site, in our DFT code (96 atoms): 241 s on 8 vCPUs (AMD EPYC).", "a search for forms and paths with the learned potential PET-OMat-S 1.0, which only proposes structures (97 atoms): 1,728 s on 8 vCPUs (AMD EPYC).", "a stretch of the search for the lowest path, which is many r²SCAN relaxations and elastic bands, in our DFT code, 7 runs (97 atoms): 5 to 3,331 s each on 16 vCPUs (AMD EPYC).", "single points in HSE06, in our DFT code (97 atoms): 38 s on one H200."]}